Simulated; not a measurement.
{"formula": "SrNb3S6", "space_group": "P6_3/mcm", "property": "plasma frequency and Fermi velocity", "method": {"name": "r²SCAN", "program": "The DFT code and BoltzTraP2 26.3.1", "known_error": "In our tests on 28 metals, its plasma frequencies missed the measured ones by 13% in the median and were mostly too high, most of all in the magnets Fe and FeSn, at 1.7 and 2.6 times the measured."}, "notes": ["BoltzTraP2 interpolated the bands from 1656 irreducible k-points. The sums over the Fermi surface are at 300 K, without spin–orbit coupling. The plasma frequency is Drude's, unscreened. All electrons are taken to have one mean free path λ, which isn't calculated. Correlations that make electrons heavier are left out."], "values": {"plasma_frequency_eV": 2.0, "rms_fermi_velocity_1e5_m_per_s": 2.93, "resistivity_times_mean_free_path_1e-16_ohm_m2": 37.6, "lowest_plasma_frequency_eV": 0.65, "highest_plasma_frequency_eV": 2.4, "resistivity_times_mean_free_path_along_best_axis_1e-16_ohm_m2": 26.5, "resistivity_times_mean_free_path_along_worst_axis_1e-16_ohm_m2": 238}, "structure": {"cell": {"a": 5.846, "c": 15.067}, "sites": [["Sr", "2b", 0, 0, 0], ["Nb", "2a", 0, 0, 0.25], ["Nb", "4c", "1/3", "2/3", 0.25], ["S", "12k", 0.336, 0, 0.1473]], "relaxed_in": "r²SCAN", "starting_structure": "a guess, made by putting other elements into another crystal's structure, and relaxing or resizing it with learned potentials"}, "ground_state": {"method": "r²SCAN", "program": "dft", "energy_above_hull_meV_per_atom": 0, "magnetic_order": "none"}, "notes_on_the_results": {"notes": ["The plasma frequency is 2.40 eV in the ab plane and 0.65 along c, with a root mean square of 2.00. On their own k-mesh, these sums have 0.40 states per eV and atom at the Fermi level.", "The resistivity times λ is 26.5 × 10⁻¹⁶ Ω m² in the ab plane and 238 along c, with a harmonic mean of 37.6."]}, "run_times": {"this_property": ["r²SCAN single point with band energies, 12 runs (20 atoms, 147 k-points): from 9 s (bands at 20 k-points) to 69 s (bands at 828 k-points) on 16 vCPUs (AMD EPYC), summing to 7.2 min.", "BoltzTraP2, band interpolation and Boltzmann transport, 6 runs (20 atoms, 6 bands): from 2 s (20 irreducible k-points) to 24 s (1,656 irreducible k-points) on 4 vCPUs (Intel Xeon), summing to 39 s.", "Together these used 2.0 vCPU-hours."]}}